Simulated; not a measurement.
{"series": "Competing phases: a (hkl) superlattice of perovskite SrZrO₃ and BaZrO₃, with 1 and 1 planes of cations in turn, stress-free", "what_changes": "the layers' plane", "about": "These values are gathered from the members' own records, and the series may have further members that aren't given here. A pair of members is compared in the methods that have both. The methods disagree on it if two put it in opposite orders, each by more than any stated margin, and it's otherwise too close to tell if one is within that margin. Signs are counted likewise. A percentage is null where the mean size is within the margin. Agreement between methods doesn't show that they're right.", "quantities": [{"quantity": "its energy over the compounds into which it could split, in meV per formula unit", "methods_and_checks": ["DFT in VASP at 0 K, in small ordered cells, from structures that the learned potential PET-MAD proposed. Each functional has its own relaxations, but for HSE06, which is on the r²SCAN+rVV10 structures. For such cells it has no check against measurements."], "members": [{"member": "(001)", "r²SCAN+rVV10": 56.9, "PBEsol": 47.5, "LDA": 52.3, "HSE06": 51.8}, {"member": "(110)", "r²SCAN+rVV10": 61.7, "PBEsol": 50.6, "LDA": 56.6, "HSE06": 53.8}, {"member": "(111)", "r²SCAN+rVV10": 66.0, "PBEsol": 51.9, "LDA": 55.5, "HSE06": 60.7}], "agreement": {"margin": 1.5, "all methods": {"on_each_member's_sign": {"agree": 3, "disagree": 0}, "on_each_pair's_order": {"agree": 2, "disagree": 0, "too_close_to_tell": 1}}, "PBEsol against r²SCAN+rVV10": {"on_each_member's_sign": {"agree": 3, "disagree": 0}, "on_each_pair's_order": {"agree": 2, "disagree": 0, "too_close_to_tell": 1}, "mean_difference": -11.5, "mean_absolute_difference_as_percent_of_the_mean_size": 18.7, "mean_absolute_difference_in_changes_between_members_as_percent_of_their_mean_size": 51.6}, "LDA against r²SCAN+rVV10": {"on_each_member's_sign": {"agree": 3, "disagree": 0}, "on_each_pair's_order": {"agree": 2, "disagree": 0, "too_close_to_tell": 1}, "mean_difference": -6.73, "mean_absolute_difference_as_percent_of_the_mean_size": 10.9, "mean_absolute_difference_in_changes_between_members_as_percent_of_their_mean_size": 64.8}, "HSE06 against r²SCAN+rVV10": {"on_each_member's_sign": {"agree": 3, "disagree": 0}, "on_each_pair's_order": {"agree": 3, "disagree": 0}, "mean_difference": -6.1, "mean_absolute_difference_as_percent_of_the_mean_size": 9.9, "mean_absolute_difference_in_changes_between_members_as_percent_of_their_mean_size": 30.8}}}]}